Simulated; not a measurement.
{"material": "Fm-3m PbS(100) on I-42m Cu₂CdGeTe₄(001)", "family": "junctions of semiconductors and insulators", "design": {"substrate": "Cu2CdGeTe4", "film": "PbS", "fit": 1}, "method": "One abrupt interface between two stoichiometric slabs in vacuum, at 0 K, with the film strained to the substrate. Indices are on the axes of each space group's standard setting. Each crystal was relaxed beforehand in r²SCAN+rVV10 in VASP. The learned potential PET-MAD ranked its faces and endings, and with D3 chose the arrangement, and but for magnetic metals and some other magnets set the film's thinning and inner displacements and each slab's far face, which DFT holds as they are. r²SCAN+rVV10 in our DFT code (PAW, 480 eV, dipole correction) relaxed up to 6 Å on each side of the interface, and the same atoms of each slab alone, for up to three pairs of endings. The values are those of the pair with the highest work of separation less the cost of its two cuts, which is the potential's less what the bare slabs gain in DFT. Band edges are those of the unstrained bulk crystals in HSE06, plus any spin–orbit shift, lined up by the atoms' potentials in each slab's middle, and followed to the interface along any field there. The spin–orbit shifts of Cu₂CdGeTe₄ and PbS are HSE06's own, on that build. They're how far the whole zone's edges move, against the mean potential, when the coupling is turned on.", "check_against_measurements": {"summary": "The valence offsets were compared with published measurements on 103 pairs, whatever face was measured, and the conduction offsets on 40, many of them derived from measured gaps. They were 0.91 and 0.93 eV off (root mean square). Half of the valence offsets were within 0.38 eV, but 19 missed by over 1 eV, and the worst by 3.9 eV. Sorted afterwards, those with a face that is said to be made neutral by a partly filled plane, or with a warning of a field, did no better than predicting no change, and those with a gap of over 6 eV were about 1.2 eV off. The work and the dipole are unchecked. About a fifth of the library was added after this comparison: most of its magnets, ordered alloys and semimetals, every crystal of over 24 atoms, and those with Pr, Nd or a noble gas.", "properties": {"valence offset": {"bar": "missed, with a mean error in a change of 0.92 eV, against a bar of 0.35 and 1.76 for predicting no change", "least_change_taken_as_resolved": "0.95 eV"}, "conduction offset": {"bar": "missed, with a mean error in a change of 0.70 eV, against a bar of 0.35 and 1.42 for predicting no change", "least_change_taken_as_resolved": "0.95 eV"}}}, "known_limit": "Our DFT code often warns that a k-mesh, which is shifted off Γ, lacks the crystal's symmetry. For 107 bulk crystals with that warning, the HSE06 gaps were within 0.1 eV of VASP's. Its effect on the slabs is untested.", "warnings": ["Nothing tests how far the two crystals would react in time, or whether this interface could be grown. Other faces, endings or oxygen contents can give very different values."], "caution": "Some of these results are doubtful; see the notes after them.", "substrate": {"formula": "Cu2CdGeTe4", "space_group": "I-42m", "lattice_lengths_A": [6.153, 6.153, 11.938], "face": "(001)", "cells_in_the_ending": 1, "outer_planes_before_relaxing": "Cu, Te₂ at 1.3 Å, CdGe at 3.0 Å (the cut goes through a plane of Cu₂, and leaves it partly filled, with Cu)", "on_the_relaxed_bare_face": "each element's outermost atom lies at a depth of 0.0 Å for Cu, 0.1 Å for Te, 1.6 Å for Cd and 1.8 Å for Ge", "hse06_gap_eV": 0.45, "r2scan_rvv10_gap_without_spin_orbit_coupling_eV": 0.16, "spin_orbit_coupling_included": true, "bare_ionisation_energy_eV": 4.77, "bare_electron_affinity_eV": 4.32}, "film": {"formula": "PbS", "space_group": "Fm-3m", "lattice_lengths_A": [5.944, 5.944, 5.944], "face": "(100)", "cells_in_the_ending": 1, "outer_planes_before_relaxing": "PbS, PbS at 3.0 Å", "on_the_relaxed_bare_face": "each element's outermost atom lies at a depth of 0.0 Å for Pb and 0.0 Å for S", "note": "The lattice lengths are the unstrained crystal's, and the bare levels the strained film's.", "hse06_gap_eV": 0.3, "r2scan_rvv10_gap_without_spin_orbit_coupling_eV": 0.59, "spin_orbit_coupling_included": true, "bare_ionisation_energy_eV": 4.59, "bare_electron_affinity_eV": 4.29}, "fit": "2 cells of PbS(100) on 1 of Cu₂CdGeTe₄(001), with [010] along [100], in 37.9 Å² and 64 atoms; the film is strained by +3.5% and +3.5% in the plane and −1.0% along its normal", "values": {"valence_offset_eV": null, "conduction_offset_eV": null, "work_of_separation_J_per_m2": 0.54, "shortest_distance_across_A": 2.27, "interface_dipole_eV": null, "alignment": null}, "standard_errors": {}, "definitions": {"valence_offset_eV": "The film's valence edge less the substrate's.", "conduction_offset_eV": "The film's conduction edge less the substrate's.", "work_of_separation_J_per_m2": "The energy to part the interface into two relaxed slabs, with the film still strained.", "shortest_distance_across_A": "The shortest distance between an atom of the substrate and one of the film.", "interface_dipole_eV": "How far joining raises the film's levels against the substrate's, from where a common vacuum level puts them."}, "search": ["the learned potential PET-MAD, with D3's dispersion, relaxed 32 placings, and has a work of separation of 0.50 J/m² for this one", "Cu₂CdGeTe₄ ends, before relaxing and in one cell of its face, in Cu, Te₂ at 1.3 Å, CdGe at 3.0 Å (the cut goes through a plane of Cu₂, and leaves it partly filled, with Cu)", "PbS ends, before relaxing and in one cell of its face, in PbS, PbS at 3.0 Å"], "other_endings": [], "bonding": "shortest distance across 2.27 Å (S–Cu, the film's atom first); contacts within 1.17 times their covalent radii and 0.7 Å of both atoms' shortest: S–Cu 2.6 per nm² at 2.27 Å", "structure": {"cell_A": [[6.153, 0.0, 0.0], [0.0, 6.153, 0.0], [0.0, 0.0, 60.48]], "symbols": "Cu Te Te Cd Ge Te Te Cu Cu Te Te Cd Ge Te Te Cu Cu Te Te Cd Ge Te Te Cu Cu Te Te Cd Ge Te Te Cu Pb S Pb S Pb S Pb S Pb S Pb S Pb S Pb S Pb S Pb S Pb S Pb S Pb S Pb S Pb S Pb S", "substrate_atoms": 32, "positions_from_the_learned_potential_A": [[3.08, 0.03, 7.74], [1.26, 4.59, 7.78], [4.93, 1.58, 7.78], [3.07, 3.07, 9.36], [6.15, 6.15, 9.47], [4.67, 4.69, 11.08], [1.47, 1.46, 11.08], [0.0, 3.08, 12.42], [3.08, 0.0, 12.42], [4.53, 1.63, 13.76], [1.63, 4.53, 13.76], [0.0, 0.0, 15.4], [3.08, 3.08, 15.4], [1.63, 1.63, 17.04], [4.53, 4.53, 17.04], [3.08, 0.0, 18.38], [0.0, 3.08, 18.38], [1.45, 4.7, 19.73], [4.7, 1.45, 19.73], [3.08, 3.08, 21.37], [0.0, 0.0, 21.37], [4.7, 4.7, 23.01], [1.45, 1.45, 23.01], [0.0, 3.08, 24.35], [3.08, 0.0, 24.35], [4.55, 1.6, 25.69], [1.61, 4.53, 25.7], [0.05, 0.03, 27.4], [3.09, 3.06, 27.29], [1.75, 1.61, 29.0], [4.38, 4.63, 28.95], [0.14, 3.32, 29.93], [0.45, 3.59, 52.74], [0.44, 0.21, 52.71], [0.43, 0.39, 49.96], [0.44, 3.4, 49.99], [0.42, 3.47, 46.86], [0.42, 0.39, 46.86], [0.42, 0.39, 43.91], [0.42, 3.47, 43.91], [0.42, 3.47, 40.97], [0.42, 0.39, 40.97], [0.42, 0.39, 38.03], [0.42, 3.47, 38.03], [0.5, 3.44, 35.04], [0.49, 0.51, 34.94], [0.26, 0.37, 32.15], [0.51, 3.74, 32.14], [3.52, 0.52, 52.74], [3.51, 3.28, 52.71], [3.5, 3.46, 49.96], [3.52, 0.32, 49.99], [3.5, 0.39, 46.86], [3.5, 3.47, 46.86], [3.5, 3.47, 43.91], [3.5, 0.39, 43.91], [3.5, 0.39, 40.97], [3.5, 3.47, 40.97], [3.5, 3.47, 38.03], [3.5, 0.39, 38.03], [3.46, 0.42, 34.97], [3.37, 3.45, 34.98], [3.38, 3.63, 32.11], [3.65, 0.25, 32.23]], "relaxed_positions_A": [[3.08, 0.03, 7.74], [1.26, 4.59, 7.78], [4.93, 1.58, 7.78], [3.07, 3.07, 9.36], [6.15, 6.15, 9.47], [4.67, 4.69, 11.08], [1.47, 1.46, 11.08], [0.0, 3.08, 12.42], [3.08, 0.0, 12.42], [4.53, 1.63, 13.76], [1.63, 4.53, 13.76], [0.0, 0.0, 15.4], [3.08, 3.08, 15.4], [1.63, 1.63, 17.04], [4.53, 4.53, 17.04], [3.08, 0.0, 18.38], [0.0, 3.08, 18.38], [1.45, 4.7, 19.73], [4.7, 1.45, 19.73], [3.08, 3.08, 21.37], [0.0, 0.0, 21.37], [4.7, 4.7, 23.01], [1.45, 1.45, 23.01], [0.0, 3.08, 24.35], [3.08, 0.0, 24.35], [4.55, 1.6, 25.69], [1.61, 4.54, 25.69], [0.04, 0.04, 27.39], [3.09, 3.07, 27.29], [1.73, 1.61, 29.01], [4.38, 4.63, 28.96], [0.13, 3.34, 29.94], [0.47, 3.61, 52.72], [0.46, 0.22, 52.69], [0.45, 0.4, 49.94], [0.47, 3.41, 49.97], [0.45, 3.48, 46.84], [0.45, 0.4, 46.84], [0.45, 0.4, 43.89], [0.45, 3.48, 43.89], [0.45, 3.48, 40.95], [0.45, 0.4, 40.95], [0.45, 0.4, 38.01], [0.45, 3.48, 38.01], [0.48, 3.42, 35.04], [0.48, 0.53, 34.94], [0.26, 0.35, 32.14], [0.52, 3.72, 32.14], [3.55, 0.53, 52.72], [3.54, 3.3, 52.69], [3.53, 3.48, 49.94], [3.54, 0.33, 49.97], [3.53, 0.4, 46.84], [3.53, 3.48, 46.84], [3.53, 3.48, 43.89], [3.53, 0.4, 43.89], [3.53, 0.4, 40.95], [3.53, 3.48, 40.95], [3.53, 3.48, 38.01], [3.53, 0.4, 38.01], [3.47, 0.43, 34.96], [3.44, 3.46, 34.98], [3.39, 3.63, 32.09], [3.65, 0.26, 32.23]], "largest_force_eV_per_A": 0.024}, "notes_on_the_results": {"warnings": ["Cu₂CdGeTe₄'s bare levels, and so the dipole, are those of its partly filled plane, and may be far from a real surface's. So may the line-up, where the crystals hardly bond.", "In the slab of PbS, the elements' potentials have shifted from the bulk's by amounts that differ by 0.25 eV, and their mean places its edges.", "Spin–orbit coupling may close or invert PbS's gap, so its edges may be out by a few tenths of an eV.", "Alone, the slab of Cu₂CdGeTe₄ has rearranged, moving an atom of Cu by 1.3 Å. Its bare levels are that slab's, and the work is measured against it.", "The comparison with measurements had no search of the whole zone, and took every spin–orbit shift from r²SCAN, so it doesn't test how the edges of Cu₂CdGeTe₄ and PbS are found here."], "why_null": "Values of valence_offset_eV, conduction_offset_eV, interface_dipole_eV and alignment that aren't known to be sound are left out."}, "run_times": ["structure search with the learned potential PET-MAD and D3 (64 atoms): 158 s on 16 vCPUs (Intel Xeon).", "r²SCAN+rVV10 potentials and edges of a bulk crystal in our DFT code, 2 runs (2 to 8 atoms): 5 to 7 s each on 16 vCPUs (AMD EPYC).", "HSE06 band edges of a bulk crystal in our DFT code, 2 runs (2 to 8 atoms): 8 to 37 s each on 16 vCPUs (AMD EPYC).", "r²SCAN+rVV10 relaxation of a slab in our DFT code, 3 runs (32 to 64 atoms): 35 to 274 s each on 16 vCPUs (AMD EPYC, Intel Xeon).", "r²SCAN+rVV10 single point of a slab in our DFT code, 3 runs (32 to 64 atoms): 22 to 127 s each on 16 vCPUs (AMD EPYC, Intel Xeon).", "HSE06 band edges of Cu₂CdGeTe₄, at listed points and over the zone, in our DFT code (8 atoms): 32 s on 16 vCPUs (AMD EPYC).", "HSE06 band edges of Cu₂CdGeTe₄ over the zone, without and with spin–orbit coupling, each started from r²SCAN, in our DFT code (8 atoms): 765 s on 16 vCPUs (Intel Xeon).", "HSE06 band edges of PbS, at listed points and over the zone, in our DFT code (2 atoms): 9 s on 16 vCPUs (AMD EPYC).", "HSE06 band edges of PbS over the zone, without and with spin–orbit coupling, each started from r²SCAN, in our DFT code (2 atoms): 54 s on 16 vCPUs (Intel Xeon)."]}